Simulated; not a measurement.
{"formula": "BaCaSc2F10", "space_group": "I4/mmm", "property": "lattice thermal conductivity", "of": {"temperature_K": 300}, "method": {"name": "the phonons' Boltzmann equation with three-phonon, four-phonon and isotope scattering, and wave-like tunnelling between branches, on forces from r²SCAN", "program": "The DFT code, phono3py 4.13 and FourPhonon 1.3, with our own scripts for the force constants", "known_error": "In our test of r²SCAN near 300 K on 44 crystals that are bonded in three dimensions, it lay typically 13% above single crystals' measured values and 50% above polycrystals', and one in ten was off by a factor of 2."}, "notes": ["The crystal is taken as perfectly ordered, and any mixing of its elements on one kind of site, as in a solid solution, would usually lower the conductivity, and greatly if their masses differ widely.", "The conductivity is a mean over directions, for the perfect lattice as it is at 0 K, whether or not that survives to this temperature.", "The force constants were fitted to the forces in 50 randomly displaced supercells, with Born charges found by perturbation theory with r²SCAN.", "The strongest bonds set the cubic forces' share, which says little of a loosely held atom.", "The carriers' medians are weighted by the heat that each mode carries, and that of the free path needn't be the product of the other two. These medians follow whichever modes still carry the heat, so more scattering can raise them.", "Branches are counted from the lowest at each wavevector.", "The phonons' mesh has 250 wavevectors, and a listed mode's share of the heat is that of all its equivalent wavevectors together. The modes nearest Γ also stand for the longer waves that the mesh misses, so their shares, and those of the lowest frequencies, depend on the mesh.", "Tunnelling between branches is in the conductivity, and is left out of the shares of the heat and of the medians.", "An element's sites are numbered in the order in which the structure lists them.", "Wavevectors q are in the reciprocal axes of the conventional cell.", "The remaining notes are on the crystal's structure and ground state.", "The gap of a halide in r²SCAN is typically 25 to 35% too narrow, by our tests."], "structure": {"cell": {"a": 7.8, "c": 11.408}, "sites": [["Ba", "4d", 0, 0.5, 0.25], ["Ca", "4e", 0, 0, 0.2576], ["Sc", "8h", 0.2615, 0.2615, 0], ["F", "8i", 0.3285, 0, 0], ["F", "16m", 0.1786, 0.1786, 0.1588], ["F", "16n", 0, 0.2319, 0.3943]], "relaxed_in": "r²SCAN", "starting_structure": "a guess, made by putting other elements into another crystal's structure, and relaxing or resizing it with learned potentials"}, "values": {"conductivity_W_per_m_K": 2.1, "conductivity_by_axis_W_per_m_K": {"a": 2.2, "b": 2.2, "c": 1.9}, "isotopically_pure_conductivity_W_per_m_K": 2.1, "conductivity_in_100_nm_grains_W_per_m_K": 1.8, "conductivity_by_axis_within_one_100_nm_grain_W_per_m_K": {"a": 1.9, "b": 1.9, "c": 1.6}, "frequency_below_which_heat_is_carried_in_100_nm_grains_cm-1": {"50%": 66, "90%": 304}, "percent_of_heat_by_the_lowest_three_branches_in_100_nm_grains": 53, "lattice_thermal_diffusivity_mm2_per_s": 0.74, "isochoric_heat_capacity_MJ_per_m3_K": 2.85, "heat_carriers": {"median_free_path_nm": 13, "median_speed_km_per_s": 2.6, "median_lifetime_ps": 4.9, "percent_of_heat_capacity_that_carries_half_the_heat": 0.56}, "frequency_below_which_heat_is_carried_cm-1": {"50%": 57, "90%": 282}, "percent_of_heat_by_frequency_cm-1": {"0 to 50": 41, "50 to 100": 28, "100 to 150": 7, "150 to 200": 5, "200 to 250": 5, "250 to 300": 5, "300 to 350": 3, "350 to 400": 2, "over 400": 4}, "percent_of_heat_by_branch": {"1": 18, "2": 24, "3": 19, "4": 2, "5": 2, "6": 2, "7 to 84": 33}, "modes_that_carry_the_most_heat": [{"branch": 3, "at": "q = (0, 0, 1/5)", "equivalent_wavevectors": 2, "frequency_cm-1": 35, "speed_km_per_s": 5.8, "lifetime_ps": 22, "percent_of_heat": 5.9}, {"branch": 2, "at": "q = (1/5, 0, 1/5)", "equivalent_wavevectors": 8, "frequency_cm-1": 32, "speed_km_per_s": 2.8, "lifetime_ps": 16, "percent_of_heat": 5.4}, {"branch": 3, "at": "q = (1/5, 0, 0)", "equivalent_wavevectors": 4, "frequency_cm-1": 52, "speed_km_per_s": 5.2, "lifetime_ps": 7.2, "percent_of_heat": 5.3}, {"branch": 2, "at": "q = (1/5, 0, 0)", "equivalent_wavevectors": 4, "frequency_cm-1": 27, "speed_km_per_s": 3.0, "lifetime_ps": 20, "percent_of_heat": 5.2}, {"branch": 1, "at": "q = (1/5, 0, 1/5)", "equivalent_wavevectors": 8, "frequency_cm-1": 31, "speed_km_per_s": 2.8, "lifetime_ps": 12, "percent_of_heat": 4.2}, {"branch": 3, "at": "q = (1/5, 0, 1/5)", "equivalent_wavevectors": 8, "frequency_cm-1": 58, "speed_km_per_s": 4.4, "lifetime_ps": 5.0, "percent_of_heat": 4.2}, {"branch": 1, "at": "q = (1/5, 0, 0)", "equivalent_wavevectors": 4, "frequency_cm-1": 25, "speed_km_per_s": 2.8, "lifetime_ps": 15, "percent_of_heat": 3.1}, {"branch": 2, "at": "q = (1/5, 1/5, 1/5)", "equivalent_wavevectors": 8, "frequency_cm-1": 44, "speed_km_per_s": 2.8, "lifetime_ps": 6.4, "percent_of_heat": 2.0}], "heat_capacity_weighted_anharmonic_linewidth_percent_of_frequency": 3.5, "cubic_forces_at_classical_thermal_displacements_percent_of_harmonic": 16, "four_phonon_percent_of_heat_carrying_phonons_scattering": 10, "tunnelling_percent_of_conductivity": 31}, "ground_state": {"method": "r²SCAN", "program": "dft", "energy_above_hull_meV_per_atom": 2, "magnetic_order": "none"}, "notes_on_the_results": {"notes": ["The conductivity would be 8% higher without four-phonon scattering, and unchanged in the relaxation-time approximation.", "Our own correction for the longest sound waves, which phono3py's mesh samples poorly, gives 11% of the conductivity.", "The grains' walls are taken to scatter every phonon. The conductivity in grains includes 0.66 W/(m K) of tunnelling, which was calculated again with the walls' scattering added to the modes' widths. The values by axis within one grain include tunnelling.", "Tunnelling isn't calculated again for the mean values without four-phonon scattering and with one isotope of each element, but is held at 0.66 W/(m K).", "By the fitted force constants, the lowest optical mode at Γ is 65 cm⁻¹, moving the atoms mostly along c, with 91% of its kinetic energy on Ba; and the lowest mode of the waves that double the cell, at q = (1/2, 1/2, 0), is 57 cm⁻¹, moving the atoms mostly along c, with 78% of its kinetic energy on Ba and 15% on F (10% on F3). A mode can be low because its atoms are heavy, so these shares needn't show which atom is held most loosely.", "A separate calculation of its harmonic spectrum, by frozen waves, found no imaginary mode at its own wavevectors."]}, "run_times": {"this_property": ["Drawing of randomly displaced supercells: 2 s on 4 vCPUs (AMD EPYC).", "r²SCAN single point, 54 runs: from 9 s (84 atoms, 4 k-points) to 38 s (140 atoms, 6 k-points) on 16 vCPUs (AMD EPYC), summing to 14 min.", "r²SCAN DFPT permittivity and Born charges with their ground state (28 atoms, 3×3×3 k-mesh, further k-points of its own for the field's response): 13 s on 16 vCPUs (AMD EPYC).", "phono3py and FourPhonon, phonon Boltzmann transport with three-phonon scattering and randomly sampled four-phonon processes, after a fit of force constants to given forces (28 atoms, 250 three-phonon q-points): 5.0 min on 16 vCPUs (AMD EPYC).", "Together these used 5.1 vCPU-hours."]}}